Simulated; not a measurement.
{"formula": "La5Rh3Al2", "space_group": "I2_13", "property": "Bader charges", "method": {"name": "r²SCAN, with Bader's analysis of the density", "program": "our DFT code", "known_error": "In our tests on over 100 crystals, our DFT code's and VASP's mean charges of an element differed by 0.01 e in the median, and by about 0.3 e at most, in perchlorates, where our DFT code's match a calculation with all the electrons."}, "notes": ["Sites are numbered by element in the order of the structure's list, and are given only where an element's atoms differ by 0.05 e or more.", "A Bader charge is not an oxidation state: in a salt it's usually smaller, and in an alloy it also counts how the atoms share the space.", "Our own script averages the atoms' charges, and gives any maximum of the density on a bond between two like atoms of a non-metal or metalloid to those atoms.", "Electrons between the atoms, as in an electride, count as an atom's unless the density has a maximum there."], "caution": "The crystal's structure or ground state is in some doubt; see the notes after the results.", "structure": {"cell": {"a": 10.03}, "sites": [["La", "8a", 0.1055, 0.1055, 0.1055], ["La", "12b", 0.4458, 0, 0.25], ["Rh", "12b", 0.8655, 0, 0.25], ["Al", "8a", 0.2947, 0.2947, 0.2947]], "relaxed_in": "r²SCAN", "starting_structure": "a guess, made by putting other elements into another crystal's structure, and relaxing or resizing it with learned potentials"}, "values": {"mean_charges_e": {"La": 1.12, "Rh": -2.21, "Al": 0.51}, "charges_of_unlike_sites_e": {"La1": 1.04, "La2": 1.18}, "mean_basin_volumes_Å3": {"La": 25.0, "Rh": 31.0, "Al": 17.3}}, "ground_state": {"method": "r²SCAN", "program": "our DFT code", "energy_above_hull_meV_per_atom": 0, "magnetic_order": "ferromagnetic"}, "notes_on_the_results": {"notes": ["The remaining notes are on the crystal's structure and ground state.", "DFT often gives a metal weak moments that the real one lacks, so this one's may not be real."]}, "run_times": {"this_property": ["Our DFT code, r²SCAN single point with Bader charges (20 atoms, 6×6×6 k-mesh, spin-polarised): 93 s on 16 vCPUs (AMD EPYC)."]}}